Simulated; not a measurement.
{"formula": "Y3RhAg2", "space_group": "Cmmm", "property": "Bader charges", "method": {"name": "r²SCAN, with Bader's analysis of the density", "program": "our DFT code", "known_error": "In our tests on over 100 crystals, our DFT code's and VASP's mean charges of an element differed by 0.01 e in the median, and by about 0.3 e at most, in perchlorates, where our DFT code's match a calculation with all the electrons."}, "notes": ["Sites are numbered by element in the order of the structure's list, and are given only where an element's atoms differ by 0.05 e or more.", "A Bader charge is not an oxidation state: in a salt it's usually smaller, and in an alloy it also counts how the atoms share the space.", "Our own script averages the atoms' charges, and gives any maximum of the density on a bond between two like atoms of a non-metal or metalloid to those atoms.", "Electrons between the atoms, as in an electride, count as an atom's unless the density has a maximum there."], "structure": {"cell": {"a": 5.016, "b": 14.982, "c": 7.181}, "sites": [["Y", "4k", 0, 0, 0.2393], ["Y", "8n", 0, 0.3288, 0.2344], ["Rh", "4i", 0, 0.1654, 0], ["Ag", "2b", 0.5, 0, 0], ["Ag", "2c", 0.5, 0, 0.5], ["Ag", "4j", 0, 0.1661, 0.5]], "relaxed_in": "r²SCAN", "starting_structure": "a guess, made by putting other elements into another crystal's structure, and relaxing or resizing it with learned potentials"}, "values": {"mean_charges_e": {"Y": 1.6, "Rh": -2.0, "Ag": -1.4}, "charges_of_unlike_sites_e": {"Ag1": -1.38, "Ag2": -1.45, "Ag3": -1.39}, "mean_basin_volumes_Å3": {"Y": 16.2, "Rh": 29.2, "Ag": 28.5}}, "ground_state": {"method": "r²SCAN", "program": "our DFT code", "energy_above_hull_meV_per_atom": 6, "magnetic_order": "none"}, "run_times": {"this_property": ["Our DFT code, r²SCAN single point with Bader charges (12 atoms, 320 k-points): 45 s on 4 vCPUs (AMD EPYC)."]}}